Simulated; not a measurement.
{"formula": "Zr10GaSb6", "space_group": "P-31m", "property": "orbital make-up of the electronic states", "method": {"name": "r²SCAN, with Löwdin's projections of the states", "program": "our DFT code", "known_error": "In our tests on 61 crystals, our DFT code and VASP agreed within 0.05 eV on a centre and 1 point on a share nine times in ten, but another choice of orbitals often changes a share by 10 to 60% of itself, and typically moves a centre by 0.1 eV, or by 0.3 for an early metal's d and 0.7 for a metal's p."}, "notes": ["Our DFT code projects the states on free atoms' orbitals, made orthogonal by Löwdin's method, and our own script averages over energy, so counts and shares are approximate.", "A shell's centre is the mean energy of the middle 80% of its filled states, over all its element's atoms, and its marks are the means around their 10% and 90% points. Its count includes its share of the bonds, so a formally empty shell has one too.", "Energies are from the Fermi level, and states are counted down to −17 eV. A shell may have gaps between its marks, so its centre is a mean and needn't be a level. Weight in a distant band can pull a mark far out, and the centre too.", "Densities of states are of both spins, and are converged to about 5%, except beside narrow peaks and in dips. Those at the Fermi level are averaged over about 0.1 eV, so beside a steep edge they take in its tail.", "The rest of the states lies in shells that aren't named, such as most elements' outer s, or in no orbital, as between the atoms. Most metals' empty p shells aren't projected on, so their neighbours' counts and shares take in part of that weight.", "These states are calculated without spin–orbit coupling, which would split Sb 5p."], "values": {"filled_shells": {"Zr 4d": {"electrons_per_atom": 3.3, "centre_eV": -2.07, "lower_mark_eV": -5.9, "upper_mark_eV": -0.4}, "Ga 4s": {"electrons_per_atom": 1.2, "centre_eV": -6.59, "lower_mark_eV": -7.2, "upper_mark_eV": -4.2}, "Ga 4p": {"electrons_per_atom": 2.4, "centre_eV": -2.12, "lower_mark_eV": -5.8, "upper_mark_eV": -0.7}, "Sb 5s": {"electrons_per_atom": 1.5, "centre_eV": -10.44, "lower_mark_eV": -11.3, "upper_mark_eV": -8.2}, "Sb 5p": {"electrons_per_atom": 3.5, "centre_eV": -3.84, "lower_mark_eV": -5.5, "upper_mark_eV": -2.3}}, "states_at_the_fermi_level_per_eV_per_atom": 0.49, "mean_states_per_eV_per_atom_in_ranges_from_the_fermi_level": {"−1.5 to 0 eV": 0.72, "−0.3 to 0 eV": 0.51, "0 to 0.3 eV": 0.54, "0 to 1.5 eV": 0.6}, "shares_at_the_fermi_level_percent": {"Zr 4d": 86, "Sb 5p": 5, "Ga 4p": 1, "Sb 5s": 1, "the rest": 7}, "states_at_the_fermi_level_per_eV_per_atom_of_its_element": {"Zr 4d": 0.72, "Ga 4s": 0.008, "Ga 4p": 0.076, "Sb 5s": 0.008, "Sb 5p": 0.076}}, "structure": {"cell": {"a": 8.557, "c": 5.851}, "sites": [["Zr", "2c", "1/3", "2/3", 0], ["Zr", "2d", "1/3", "2/3", 0.5], ["Zr", "6k", 0.2596, 0, 0.2628], ["Ga", "1a", 0, 0, 0], ["Sb", "6k", 0.387, 0, 0.7527]], "relaxed_in": "r²SCAN", "starting_structure": "a guess, made by putting other elements into another crystal's structure, and relaxing or resizing it with learned potentials"}, "ground_state": {"method": "r²SCAN", "program": "our DFT code", "energy_above_hull_meV_per_atom": 1, "magnetic_order": "none"}, "notes_on_the_results": {"notes": ["Within 1.5 eV of the Fermi level the density of states, per eV and atom and averaged over about 0.1 eV, is highest (1.09) at the upper end of that range. Within 1.5 eV of the Fermi level it is lowest (0.44) at +0.60 eV."]}, "run_times": {"this_property": ["Our DFT code, r²SCAN single point with density of states (17 atoms, 150 k-points, 891-point k-mesh for the density of states): 38 s on 16 vCPUs (AMD EPYC)."]}}